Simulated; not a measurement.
{"formula": "RaCuCmO2(BO3)", "space_group": "P4bm", "property": "magnetic ground state among collinear orders", "method": {"name": "r²SCAN", "program": "dft", "known_error": "On compounds of Ce, Yb and the actinides in our tests, it told rightly whether a magnet has a net moment or is an antiferromagnet in 29 of 41, and gave moments to 30 of 43 that have no magnetic order."}, "notes": ["The moments are spins alone, and a site's is that within a sphere whose radius is about 0.4 of its atom's shortest bond.", "The values with spin–orbit coupling rest on a further run, with no atom moved and the spins started along c. All the others leave it out.", "Nearly all the compounds of Cm and Ra from which the hull is built are copies of like elements' compounds, so a missing competing phase is likelier than usual."], "caution": "Some of these results are doubtful; see the notes after them.", "values": {"magnetic_order": "antiferromagnetic", "kind_of_order_is_decided_in_this_method": true, "net_moment_μB_per_formula_unit": 0.0, "site_moments_μB": {"Cu": [0.5, -0.5], "Cm": [6.52, -6.52]}, "with_spin_orbit": {"sizes_of_spin_moments_μB": {"Cu": 0.5, "Cm": 6.34}}, "without_it_on_the_same_k_points": {"sizes_of_spin_moments_μB": {"Cu": 0.5, "Cm": 6.52}}, "list_of_orders": [{"order": "the ground state's order (spins opposed in half of the Cm–Cu pairs at 3.21 Å, all of the Cu–Cu pairs at 3.92 Å, all of the Cm–Cm pairs at 3.92 Å and half of the Cm–Cu pairs at 6.65 Å)", "energy_meV_per_magnetic_atom": -37}, {"order": "spins opposed in half of the Cm–Cu pairs at 3.21 Å, all of the Cu–Cu pairs at 3.92 Å, none of the Cm–Cm pairs at 3.92 Å and half of the Cm–Cu pairs at 6.65 Å", "energy_meV_per_magnetic_atom": -34}, {"order": "spins opposed in 3/4 of the Cm–Cu pairs at 3.21 Å, half of the Cu–Cu pairs at 3.92 Å, half of the Cm–Cm pairs at 3.92 Å and 3/4 of the Cm–Cu pairs at 6.65 Å", "energy_meV_per_magnetic_atom": -9.5}, {"order": "parallel spins (0.2 μB on Cu)", "energy_meV_per_magnetic_atom": 0}]}, "structure": {"cell": {"a": 5.544, "c": 7.642}, "sites": [["Ra", "2a", 0, 0, 0], ["Cu", "2b", 0.5, 0, 0.2847], ["Cm", "2a", 0, 0, 0.496], ["B", "2b", 0.5, 0, 0.7527], ["O", "2b", 0.5, 0, 0.9338], ["O", "4c", 0.1545, 0.6545, 0.6655], ["O", "4c", 0.2531, 0.7531, 0.296]], "relaxed_in": "r²SCAN", "starting_structure": "a guess, made by putting other elements into another crystal's structure, with its cell estimated from like compounds, by learned potentials and a fit to DFT's volumes"}, "ground_state": {"method": "r²SCAN", "program": "dft", "energy_above_hull_meV_per_atom": 0}, "notes_on_the_results": {"notes": ["By their coarse meshes of k-points, the list's energies can be several meV off.", "Spins are opposed in half of the Cm–Cu pairs at 3.21 Å and in all of the Cm–Cm pairs at 3.92 Å. The spins form alternating (100) layers, 2.8 Å apart. The pairs that O bridges at over 140° are Cu–O–Cu at 3.92 Å (175°), all opposed.", "This is the lowest state found from 13 collinear starts. The list's distances and energies, per Cu or Cm atom, are from rougher runs with fewer k-points, on the structure relaxed from parallel spins. With the two compared states relaxed and with the full k-points, this state lies 40 meV per Cu or Cm atom below parallel spins. The list leaves out further states, from −9.4 up. In the list, the states at −9.5 and 0 are metals.", "Without a U, the gap in r²SCAN of a compound with moments on an open d shell can be several times too narrow."]}}